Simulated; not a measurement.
{"material": "amorphous Si₄₅Al₃₂Y₂₃ oxide", "family": "silicate, aluminate and oxynitride glasses", "design": {"Al": 32, "Mg": 0, "Sr": 0, "La": 0, "Y": 23, "Sc": 0, "Ta": 0, "Ti": 0, "nitrogen": 0}, "nominal_atomic_percent": {"Si": 16.51, "Al": 11.74, "Y": 8.44, "O": 63.3}, "method": "One small cell of this glass, which a learned potential quenched from the melt. r²SCAN in the DFT code relaxed the atoms without spin, in a cell whose volume the potential had set, and HSE06 was run on the result. A gap lies between a cell's highest filled and lowest empty levels at Γ, so tail and defect states count. The formation energy is from the elements' crystals and O₂ and N₂ molecules, with no correction. The quench is many orders of magnitude faster than any real melt's, and the glass has no hydrogen or pores, so a deposited film may be denser or lighter. This composition may crystallise or unmix when it is really melted.", "check_against_measurements": "None of these values has been checked against measurements.", "atoms_in_the_cell": {"Al": 10, "O": 50, "Si": 13, "Y": 6}, "shows_crystalline_order": false, "formation_energy_ev_per_atom": -3.159, "r2scan_gap_ev": 4.555, "hse06_gap_ev": 5.627, "relaxation": {"converged": true, "steps": 6, "energy_change_ev": -0.062, "largest_force_left_ev_per_angstrom": 0.041}, "structure_from_the_learned_potential": {"cubic_cell_side_angstrom": 10.199, "positions_angstrom": {"Al": [[7.348, 6.849, 3.71], [0.751, 1.997, 7.343], [9.634, 6.986, 5.934], [2.444, 7.415, 5.008], [1.53, 0.683, 9.781], [3.312, 7.438, 0.821], [5.029, 6.466, 8.714], [7.893, 3.27, 9.319], [0.161, 6.089, 3.233], [8.391, 1.631, 5.407]], "O": [[3.068, 3.223, 0.975], [6.378, 6.501, 9.85], [9.138, 5.627, 6.895], [6.631, 3.474, 8.145], [3.433, 5.818, 5.124], [4.481, 8.053, 1.945], [7.42, 6.343, 2.029], [0.862, 0.724, 1.16], [4.289, 2.39, 4.056], [3.483, 10.033, 8.084], [0.009, 5.926, 1.517], [3.242, 0.457, 0.237], [2.521, 8.818, 6.157], [9.985, 3.068, 1.818], [1.174, 6.773, 6.097], [1.777, 8.259, 0.962], [1.128, 5.545, 8.632], [4.454, 4.684, 9.195], [4.385, 7.922, 4.597], [5.11, 6.7, 7.003], [2.119, 1.357, 6.362], [8.034, 9.848, 8.339], [9.735, 7.852, 8.942], [9.394, 8.635, 6.482], [9.461, 3.844, 8.795], [1.317, 2.221, 9.013], [6.77, 1.417, 4.924], [9.226, 2.043, 3.942], [9.857, 8.871, 2.391], [2.205, 9.711, 3.261], [1.646, 2.451, 3.674], [0.9, 3.699, 6.727], [7.887, 9.5, 0.748], [6.691, 8.442, 3.533], [0.384, 4.559, 4.014], [4.322, 3.649, 6.746], [2.899, 5.716, 0.906], [1.5, 7.296, 3.456], [4.967, 0.115, 3.286], [7.872, 1.65, 10.071], [4.545, 2.131, 8.915], [5.286, 4.792, 1.481], [7.632, 4.283, 0.481], [6.21, 5.955, 4.673], [0.683, 9.952, 8.426], [4.544, 0.418, 5.838], [9.361, 1.515, 6.77], [3.693, 7.441, 9.289], [5.743, 10.144, 9.554], [9.027, 6.76, 4.262]], "Si": [[3.936, 4.516, 0.648], [0.049, 4.761, 7.66], [7.331, 0.15, 9.699], [3.111, 0.084, 6.503], [5.037, 3.435, 8.127], [1.276, 8.698, 2.461], [4.912, 6.488, 5.422], [5.218, 1.181, 4.57], [4.315, 0.589, 9.246], [0.202, 3.085, 3.381], [6.663, 5.46, 0.892], [5.131, 8.661, 3.271], [9.456, 9.168, 7.989]], "Y": [[2.751, 3.619, 5.314], [8.975, 7.546, 0.755], [1.761, 7.636, 8.141], [0.932, 4.19, 0.286], [9.122, 0.84, 1.87], [2.983, 1.324, 2.373]]}}, "structure_relaxed_by_dft": {"cubic_cell_side_angstrom": 10.199, "positions_angstrom": {"Al": [[7.342, 6.813, 3.725], [0.752, 2.01, 7.327], [9.636, 6.982, 5.926], [2.451, 7.427, 5.004], [1.52, 0.676, 9.753], [3.325, 7.442, 0.833], [5.039, 6.475, 8.728], [7.891, 3.3, 9.289], [0.167, 6.087, 3.218], [8.381, 1.671, 5.412]], "O": [[3.041, 3.224, 0.97], [6.368, 6.494, 9.882], [9.134, 5.637, 6.892], [6.628, 3.508, 8.118], [3.432, 5.81, 5.138], [4.508, 8.03, 1.958], [7.407, 6.317, 2.042], [0.856, 0.713, 1.133], [4.294, 2.386, 4.048], [3.48, 10.066, 8.077], [0.0, 5.941, 1.502], [3.228, 0.447, 0.234], [2.517, 8.828, 6.165], [10.021, 3.054, 1.806], [1.177, 6.782, 6.087], [1.79, 8.256, 0.965], [1.132, 5.551, 8.608], [4.459, 4.695, 9.21], [4.386, 7.913, 4.601], [5.105, 6.688, 7.018], [2.116, 1.359, 6.344], [8.022, 9.833, 8.338], [9.715, 7.834, 8.961], [9.39, 8.624, 6.488], [9.475, 3.857, 8.793], [1.324, 2.216, 8.989], [6.769, 1.415, 4.925], [9.227, 2.074, 3.949], [9.863, 8.865, 2.382], [2.195, 9.712, 3.257], [1.646, 2.422, 3.677], [0.895, 3.709, 6.712], [7.89, 9.538, 0.756], [6.711, 8.419, 3.559], [0.422, 4.559, 3.99], [4.298, 3.624, 6.767], [2.896, 5.719, 0.925], [1.504, 7.293, 3.453], [4.983, 0.103, 3.288], [7.882, 1.667, 10.03], [4.574, 2.142, 8.956], [5.281, 4.761, 1.501], [7.632, 4.289, 0.47], [6.212, 5.935, 4.703], [0.671, 9.923, 8.414], [4.541, 0.422, 5.827], [9.338, 1.57, 6.781], [3.696, 7.447, 9.296], [5.742, 10.139, 9.569], [9.034, 6.749, 4.252]], "Si": [[3.927, 4.51, 0.664], [0.043, 4.767, 7.647], [7.334, 0.168, 9.694], [3.113, 0.095, 6.498], [5.032, 3.449, 8.139], [1.282, 8.688, 2.46], [4.907, 6.476, 5.433], [5.216, 1.177, 4.566], [4.313, 0.601, 9.254], [0.219, 3.087, 3.367], [6.648, 5.437, 0.912], [5.15, 8.651, 3.287], [9.44, 9.138, 8.006]], "Y": [[2.752, 3.602, 5.316], [8.936, 7.551, 0.763], [1.756, 7.637, 8.133], [0.94, 4.208, 0.272], [9.136, 0.855, 1.856], [2.981, 1.317, 2.37]]}}, "run_times": ["a learned potential's quench at 7 K/ps in LAMMPS, 4 melts to a run, 4 runs (398 to 403 atoms): 4,813 to 4,855 s each on 4 vCPUs (AMD EPYC).", "a learned potential's quench of 6 small cells in LAMMPS (79 atoms): 268 s on 4 vCPUs (Intel Xeon).", "r²SCAN relaxation, 6 runs (79 atoms): 21 to 41 s each on 16 vCPUs (AMD EPYC).", "r²SCAN single point, 6 runs (79 atoms): 6 to 16 s each on 16 vCPUs (AMD EPYC, Intel Xeon).", "HSE06 single point, 6 runs (79 atoms): 11 to 39 s each on 16 vCPUs (AMD EPYC, Intel Xeon)."]}